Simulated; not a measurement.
{"property": "wetting of a surface by a metal: the energies of its first pseudomorphic layers", "metal": "V", "substrate": "monolayer h-BN", "series": ["Whole layers on monolayer h-BN, by the metal", "Whole layers of V, by the substrate"], "slab": "It's one free-standing layer. Its cell has 2 atoms.", "method": "Plane-wave PAW DFT, with a dipole correction, a 19×19 k-mesh and 0.15 eV of Gaussian smearing, from which the energies are extrapolated to none. r²SCAN+rVV10 (cutoff 510 eV) chose the structures. PBEsol (510 eV) and rev-vdW-DF2 (510 eV) relaxed those again wherever they give a value, with no wider search. Each of these has its own lattice constant. In the DFT code each final energy had a search for lower electronic states with collinear spins, which doesn't try every magnetic order. There is no spin–orbit, zero-point or thermal term, and no vibrations were calculated. The free atom is in each method's lowest state, which needn't be the real atom's.", "search": "Each layer has one atom in the face's smallest cell. It was relaxed from several symmetric places on each of the lowest stacks so far. Each method then relaxed the best again from a shifted start with no symmetry, while the other places may be saddles. Structures in which the metal tears the sheet weren't searched for, and can lie lower. The face's smallest cell allows nothing with a longer period, such as a slightly denser or looser layer, a dislocation, a ripple, or an alloy or antiferromagnetic order within a layer, any of which could lie lower. The clean face is unreconstructed too, which favours wetting where the real one reconstructs.", "definitions": "A layer's energy is the best stack's with it less the best without it, for each atom, over the unstrained bulk metal. If the first is negative, a whole layer is lower than large islands on this bare surface, so the metal wets it in equilibrium. If it's positive, this pseudomorphic layer alone doesn't wet.", "known_errors": "This method missed our own mark against measurements. In r²SCAN+rVV10 the first layer's sign gave the observed growth in 29 of 35 pairs, and wrongly said 'wets' in 1 and 'does not wet' in 5, while guessing that metals alone are wetted gets 29. Most of the latter misses are cobalt's. Real growth needn't be in equilibrium, and no nitride or carbide was among those pairs. On twelve of their own faces, metals' layers, which should be zero, were within 0.04 eV of it (about 1% of their cohesive energies). The smallest cell can hold a layer that isn't stable. ", "doubts": ["Some of these results are doubtful; see the notes after them."], "layers'_energies_over_the_bulk_metal_eV": {"layer 1": {"r²SCAN+rVV10": 1.5, "PBEsol": 1.28, "rev-vdW-DF2": 1.34}, "layer 2": {"r²SCAN+rVV10": 0.43, "PBEsol": 0.4, "rev-vdW-DF2": 0.4}, "layer 3": {"r²SCAN+rVV10": 0.25, "PBEsol": 0.23, "rev-vdW-DF2": 0.23}}, "agreement_on_the_sign": {"layer 1": "all 3 methods agree", "layer 2": "all 3 methods agree", "layer 3": "all 3 methods agree"}, "first_layer's_change_of_the_surface_energy_J_per_m2": {"r²SCAN+rVV10": 4.43, "PBEsol": 3.78, "rev-vdW-DF2": 3.93}, "first_layer's_binding_against_free_atoms_eV": {"r²SCAN+rVV10": 3.42, "PBEsol": 4.69, "rev-vdW-DF2": 4.23}, "free_atom's_unpaired_electrons": {"r²SCAN+rVV10": 5.0, "PBEsol": 5.0, "rev-vdW-DF2": 5.0}, "bulk_metal_cohesive_energy_eV": {"r²SCAN+rVV10": 4.91, "PBEsol": 5.97, "rev-vdW-DF2": 5.56}, "in_r²SCAN+rVV10": {"surface_cell_ang": [[2.5, 0.0], [1.25, 2.165]], "bulk_metal": "bcc, with a = 2.975 Å", "principal_strains_of_the_layers_percent": {"against its own bcc (110)": [2.9, -16.0], "against fcc (111) at the same volume per atom": [-5.7, -5.7]}, "clean_slab": {"highest_filled_and_lowest_empty_level_on_the_mesh_from_the_vacuum_eV": [-6.09, -0.84]}, "with 1 layer": {"neighbours_beneath_from_the_first_layer_up": ["1 N at 2.09 Å and 3 B at 2.43 Å, and straight above N at a depth of 2.09 Å"], "top_layer's_other_places_over_this_one_eV": {"1 B at 3.94 Å, 2 N at 4.05 Å, 2 B at 4.26 Å, 1 N at 4.36 Å and 1 N at 4.48 Å": 0.76}, "bader_charges_from_the_first_layer_up_e": [0.26], "Hirshfeld_moments_from_the_first_layer_up_muB": [0.0], "top_layer's_d_band_centre_within_-10_to_8_eV_of_the_Fermi_level_eV": 0.76, "work_function_eV": 5.79, "atoms_ang": ["B 0.000 0.000 2.058", "N 1.250 0.722 1.925", "V 1.250 0.722 4.017"]}, "with 2 layers": {"neighbours_beneath_from_the_first_layer_up": ["1 N at 2.13 Å, 1 B at 2.45 Å and 2 B at 2.47 Å, and straight above N at a depth of 2.13 Å", "2 V at 2.60 Å"], "bader_charges_from_the_first_layer_up_e": [0.33, -0.06], "Hirshfeld_moments_from_the_first_layer_up_muB": [0.0, 0.0], "top_layer's_d_band_centre_within_-10_to_8_eV_of_the_Fermi_level_eV": 0.72, "work_function_eV": 5.54, "atoms_ang": ["B 0.163 -0.093 2.016", "N 1.415 0.627 1.881", "V 1.429 0.618 4.013", "V 1.992 1.733 6.288"]}, "with 3 layers": {"neighbours_beneath_from_the_first_layer_up": ["1 N at 2.13 Å, 1 B at 2.45 Å and 2 B at 2.46 Å, and straight above N at a depth of 2.13 Å", "2 V at 2.65 Å and 1 V at 3.09 Å", "2 V at 2.57 Å"], "bader_charges_from_the_first_layer_up_e": [0.31, -0.01, -0.03], "Hirshfeld_moments_from_the_first_layer_up_muB": [0.0, 0.0, 0.0], "top_layer's_d_band_centre_within_-10_to_8_eV_of_the_Fermi_level_eV": 0.73, "work_function_eV": 5.57, "atoms_ang": ["B 0.320 -0.184 1.981", "N 1.573 0.536 1.846", "V 1.580 0.531 3.974", "V 2.079 1.683 6.310", "V 2.688 2.774 8.554"]}}, "notes_on_the_results": {"doubts": ["The program questioned the state or energy of the free atom in PBEsol (fractionally_occupied_shell) and the free atom in rev-vdW-DF2 (fractionally_occupied_shell)."]}, "run_times": ["r²SCAN+rVV10 scan of a sheet's lattice constant in the DFT code (2 atoms): 7 s on 8 vCPUs (AMD EPYC).", "r²SCAN+rVV10 relaxation of a clean slab (2 atoms): 11 s on 16 vCPUs (AMD EPYC).", "r²SCAN+rVV10 relaxation of whole layers, with the search for lower states, in the DFT code, 20 runs (3 to 5 atoms): 61 to 602 s each on 8 vCPUs (AMD EPYC, Intel Xeon).", "r²SCAN+rVV10 relaxation of whole layers from a shifted start, with no symmetry, in the DFT code, 3 runs (3 to 5 atoms): 17 to 25 s each on 8 vCPUs (AMD EPYC).", "PBEsol scan of a sheet's lattice constant in the DFT code (2 atoms): 7 s on 8 vCPUs (AMD EPYC).", "PBEsol relaxation of a clean slab (2 atoms): 3 s on 16 vCPUs (AMD EPYC).", "PBEsol relaxation of whole layers, with the search for lower states, in the DFT code, 3 runs (3 to 5 atoms): 29 to 74 s each on 8 vCPUs (AMD EPYC).", "PBEsol relaxation of whole layers from a shifted start, with no symmetry, in the DFT code, 3 runs (3 to 5 atoms): 15 to 21 s each on 8 vCPUs (AMD EPYC).", "rev-vdW-DF2 scan of a sheet's lattice constant in the DFT code (2 atoms): 8 s on 8 vCPUs (AMD EPYC).", "rev-vdW-DF2 relaxation of a clean slab (2 atoms): 3 s on 16 vCPUs (AMD EPYC).", "rev-vdW-DF2 relaxation of whole layers, with the search for lower states, in the DFT code, 3 runs (3 to 5 atoms): 31 to 45 s each on 8 vCPUs (AMD EPYC).", "rev-vdW-DF2 relaxation of whole layers from a shifted start, with no symmetry, in the DFT code, 3 runs (3 to 5 atoms): 15 to 23 s each on 8 vCPUs (AMD EPYC).", "r²SCAN+rVV10 single point of a clean slab, with the search for lower states, in the DFT code (2 atoms): 10 s on 16 vCPUs (AMD EPYC).", "r²SCAN+rVV10 states of a free atom in the DFT code (1 atoms): 96 s on 8 vCPUs (AMD EPYC).", "r²SCAN+rVV10 relaxation of a bulk metal in the DFT code (1 atoms): 13 s on 8 vCPUs (AMD EPYC).", "PBEsol single point of a clean slab, with the search for lower states, in the DFT code (2 atoms): 9 s on 16 vCPUs (AMD EPYC).", "PBEsol states of a free atom in the DFT code (1 atoms): 27 s on 8 vCPUs (AMD EPYC).", "PBEsol relaxation of a bulk metal in the DFT code (1 atoms): 10 s on 8 vCPUs (AMD EPYC).", "rev-vdW-DF2 single point of a clean slab, with the search for lower states, in the DFT code (2 atoms): 11 s on 16 vCPUs (AMD EPYC).", "rev-vdW-DF2 states of a free atom in the DFT code (1 atoms): 82 s on 8 vCPUs (AMD EPYC).", "rev-vdW-DF2 relaxation of a bulk metal in the DFT code (1 atoms): 11 s on 8 vCPUs (AMD EPYC)."]}